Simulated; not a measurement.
{"reaction": "RuF5 + SiH2 → Ru(SiH2F)F4", "what": "Insertion in the gas: SiH2 inserts into the Ru–F bond.", "about": "One reaction of two uncharged molecules in the gas. The first is a precursor for atomic layer or chemical vapour deposition, a fragment of one or the product of its earlier exchanges, and the other a co-reactant, etchant, by-product or radical that it may meet. Such reactions run where doses overlap, and are only analogues of those on a surface. The reaction was listed by rule, so the same pair may react faster in another way, and its molecules may never have been made. Each is taken as a monomer, though some, such as BH3 and many of Al's, dimerise. Formulas show which atoms are joined, and no multiple bonds.", "method": {"program": "PySCF 2.15.1, in Gaussian basis sets with density fitting. Elements beyond Kr have scalar-relativistic core potentials, and lighter ones no relativity.", "search": "The learned potential OrbMol-v2 searched each molecule's shapes, conformers and spins. It sought the path from random guesses with the bonds half made, and by drawing the free molecules together, and followed each saddle down on both sides. Isomers of one complex are taken to interconvert freely.", "structures": "The lowest few forms of each molecule and the lowest path's saddles were relaxed in ωB97X-D3(BJ), in def2-TZVP with def2-SVP on C and H. So were that path's intermediates, and the reactants' complex and the deepest one where the potential binds them by over 34 kJ/mol, in one whole spin. That functional also gave the harmonic vibrations (by finite differences), the dipoles, the Mayer bond orders and the Hirshfeld charges, whose free atoms are spherical, spin-restricted Hartree–Fock ones."}, "no_result": "No minimum was found in which Ru(SiH2F)F4 stays as it's written. In ωB97X-D3(BJ) the lowest of its 6 starts relaxed to a form in which a new F–Si bond has formed. So no path was sought.", "run_times": ["search over shapes, conformers and spins, with the learned potential OrbMol-v2, 3 runs (3 to 9 atoms): 13 to 44 s each on 4 vCPUs (AMD EPYC, Intel Xeon).", "ωB97X-D3(BJ) relaxations and vibrations, and single points in four functionals, in PySCF (6 atoms): 4,537 s on 16 vCPUs (AMD EPYC).", "ωB97X-D3(BJ) relaxations and vibrations, and single points in four functionals, in PySCF (3 atoms): 13 s on 4 vCPUs (AMD EPYC).", "ωB97X-D3(BJ) relaxations and vibrations, and single points in four functionals, in PySCF (9 atoms): 6,305 s on 8 vCPUs (Intel Xeon)."]}